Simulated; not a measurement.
{"property": "how strain changes a point defect's energies", "host": "monoclinic ZrO2", "formula": "ZrO2", "defect": "Ge on a site of Zr paired with a vacancy of O", "symbol": "Ge_Zr–v_O", "method": "Plane-wave PAW DFT, in a supercell of 144 sites with one k-point away from Γ, Gaussian smearing of 0.01 eV and no symmetry, at 0 K and without vibrations, dispersion or spin–orbit coupling. Each charge starts from its own lowest site, structure and spin, which a search of many sites, rebonded shapes and random moves had found in r²SCAN and HSE06, without strain and with an older build. HSE06 relaxed the atoms to 0.005 eV/Å without strain, and to 0.01 at each strain of the series. DD-r²SCAN and r²SCAN each moved the atoms again, without strain. Each method has its own lattice and elastic constants, and its cutoff's middle is 510 eV in HSE06, 570 eV in DD-r²SCAN and 570 eV in r²SCAN. DD-r²SCAN is a dielectric-dependent global hybrid on r²SCAN, whose 20.6% of exact exchange is the inverse of r²SCAN's optical permittivity. Each relaxed cell was searched for lower electronic states, with an open shell's net spin held. A strained one starts from the unstrained structure and magnetic order, so another form may come lower under strain. Dipoles come from the stress less the perfect supercell's, averaged over the defect's own symmetry. Charged formation energies have Kumagai and Oba's correction, with r²SCAN's static permittivity and its slope in the strain. Their dipoles take the band edge's own slope, in place of the program's estimated offset.", "known_error": "Against measurements, and as a share of their mean size, HSE06 missed the volumes of 12 dopants in Si, Ge, GaAs and diamond by 20% on average, the pressure shifts of 16 levels in Si, Ge, GaAs and InP by 19%, and the traceless dipoles of 6 defects in Si and diamond by 26%, with every clear sign right. Most of those levels' shifts are largely the band's own. No other host was checked, and so no oxide or nitride.", "definitions": "Strain and stress are positive in tension. The conventional cell's a lies along x and its b in the plane of x and y, and tensors are listed as xx, yy, zz, yz, xz and xy. The elastic dipole is minus the formation energy's slope in the strain, with the atoms' chemical potentials fixed. The relaxation volume is that energy's slope in the pressure, where 1 Å³ is 6.24 meV/GPa. It's the crystal's change of volume at a fixed number of sites. An atom's listed neighbours are only its nearest, and may leave out bonds that are over about a tenth longer. So these volumes and the series leave out the new site that a vacancy's atom may take elsewhere, which its formation volume and enthalpy would include. A charged defect's values depend on where its electrons go, and have the Fermi level tied to the valence band's top unless they name the conduction band. Where a strain splits either edge, dipoles and slopes take its mean, while the series takes the highest valence state and the lowest conduction one. Under biaxial strain the crystal is a film on the named plane with a free face, and under uniaxial stress a bar along the named direction with free sides, both by linear elasticity. The values hold only for the printed form and its copies under the host's symmetry. Any form on an unlike site or along an unlike bond wasn't strained, though it can lie close in energy and have slopes of the other sign.", "notes": ["By the search it can also take the charge -2, at which it wasn't strained.", "All the methods share a supercell and k-point that needn't have the host's symmetry. Where an unpaired electron has nearly equal orbitals to choose from, that can pick one or turn the dipole.", "At a biaxial strain of +2% in HSE06, the charge +2 may have changed its form, as an atom moved 0.52 Å."], "host_crystal": {"space_group": "P2_1/c", "a_b_c_Å": {"HSE06": [5.15, 5.197, 5.323], "DD-r²SCAN": [5.135, 5.199, 5.305], "r²SCAN": [5.153, 5.225, 5.33]}, "β_in_HSE06_degrees": 99.6, "volume_per_atom_Å3": {"HSE06": 11.71, "DD-r²SCAN": 11.65, "r²SCAN": 11.8}, "bulk_modulus_GPa": {"HSE06": 203, "DD-r²SCAN": 185, "r²SCAN": 176}, "elastic_constants_in_HSE06_GPa": {"C11": 344, "C12": 177, "C13": 107, "C15": 45, "C22": 393, "C23": 170, "C25": -6, "C33": 293, "C35": 1, "C44": 87, "C46": -10, "C55": 92, "C66": 130}, "band_gap_eV": {"HSE06": 5.3, "DD-r²SCAN": 6.02, "r²SCAN": 4.15}, "gap_under_pressure_meV_per_GPa": {"HSE06": -3.6, "DD-r²SCAN": 1.9, "r²SCAN": 0.8}, "dipole_to_add_per_unit_charge_for_the_conduction_band_in_HSE06_eV": [0.1, 3.7, -3.5, 0.0, -2.1, 0.0]}, "states": [{"charge": 2, "net_spin_μB": 0, "structure_in_HSE06": {"point_group_within_0.1_Å": "1", "in_words": "One Ge has 4 O at 1.80 to 1.83 Å, and lies 0.26 Å from a site of Zr, which in the perfect crystal has 7 neighbours at a mean 2.15 Å. A site of O, which in the perfect crystal has 3 neighbours at a mean 2.08 Å, is empty, with 2 Zr at 2.19 to 2.21 Å and 1 Ge at 2.29 Å from its middle. The host's other largest moves are O by 0.74 Å, O by 0.32 Å and O by 0.31 Å.", "nearest_atoms_Å": ["Ge 0.30 0.32 1.07", "O -1.08 1.26 0.38", "O -0.73 -1.05 1.60", "O 1.05 1.61 2.11", "O 1.32 -0.54 -0.19", "Zr 0.96 -1.94 -1.83", "Zr -2.15 0.84 -1.41", "O 0.02 -0.95 -3.43"]}, "Bader_charges_and_volumes_in_HSE06": "Ge +2.53 e and 7.2 Å³; the perfect host's O -1.36 e and 12.7 Å³; the perfect host's Zr +2.73 e and 9.8 Å³", "elastic_dipole_eV": {"HSE06": [-9.1, -4.8, 3.3, -6.9, 0.6, -3.3], "DD-r²SCAN": [-10.5, -5.9, 1.4, -7.1, 0.7, -3.1], "r²SCAN": [-9.8, -4.9, 1.0, -6.4, 0.4, -2.4]}, "relaxation_volume_Å3": {"HSE06": -2.2, "DD-r²SCAN": -3.4, "r²SCAN": -3.5}, "relaxation_volume_with_the_Fermi_level_at_the_conduction_band_Å3": {"HSE06": -3.4, "DD-r²SCAN": -2.8, "r²SCAN": -3.2}, "slopes_of_the_formation_energy": {"meV_per_%_of_biaxial_strain": {"(0 0 1)": {"HSE06": 172, "DD-r²SCAN": 180, "r²SCAN": 158}}, "meV_per_%_of_strain_under_uniaxial_stress": {"[1 0 0]": {"HSE06": 79, "DD-r²SCAN": 83, "r²SCAN": 79}}}}, {"charge": 0, "net_spin_μB": 0, "structure_in_HSE06": {"point_group_within_0.1_Å": "1", "in_words": "One Ge has 3 O at 1.89 to 2.01 Å, and lies 0.39 Å from a site of Zr, which in the perfect crystal has 7 neighbours at a mean 2.15 Å. A site of O, which in the perfect crystal has 3 neighbours at a mean 2.08 Å, is empty, with 1 Ge at 1.91 Å and 2 Zr at 2.24 to 2.31 Å from its middle. The host's other largest moves are O by 0.31 Å.", "nearest_atoms_Å": ["Ge 0.72 -0.62 0.03", "O -0.12 -2.07 0.91", "O 0.10 -1.25 -1.72", "O 2.38 -1.52 -0.67", "O -2.74 1.08 -0.85", "Zr -1.99 2.28 0.78", "Zr -1.51 -0.10 -2.09"]}, "Bader_charges_and_volumes_in_HSE06": "Ge +1.40 e and 16.2 Å³", "elastic_dipole_eV": {"HSE06": [2.6, 5.9, 4.6, 0.9, 1.5, -0.5], "DD-r²SCAN": [2.5, 5.4, 5.2, 1.0, 1.6, -0.5], "r²SCAN": [2.5, 5.2, 4.6, 0.8, 1.5, -0.6]}, "relaxation_volume_Å3": {"HSE06": 2.9, "DD-r²SCAN": 3.1, "r²SCAN": 3.0}, "slopes_of_the_formation_energy": {"meV_per_%_of_biaxial_strain": {"(0 0 1)": {"HSE06": -35, "DD-r²SCAN": -21, "r²SCAN": -26}}, "meV_per_%_of_strain_under_uniaxial_stress": {"[1 0 0]": {"HSE06": 11, "DD-r²SCAN": 9, "r²SCAN": 8}}}}, {"charge": -1, "net_spin_μB": 1, "structure_in_HSE06": {"point_group_within_0.04_Å": "1", "in_words": "One Ge has 2 O at 1.88 to 1.93 Å, and lies 0.71 Å from a site of Zr, which in the perfect crystal has 7 neighbours at a mean 2.15 Å. A site of O, which in the perfect crystal has 3 neighbours at a mean 2.08 Å, is empty, with 1 Ge at 1.44 Å and 2 Zr at 2.14 to 2.27 Å from its middle. The largest moments, in μB, are 0.41 on Ge and 0.19 on Zr.", "nearest_atoms_Å": ["Ge 0.52 -0.49 0.09", "O -0.05 -2.07 0.93", "O 0.38 -1.29 -1.66", "Zr -1.75 2.07 0.66", "Zr -1.31 -0.20 -2.11"]}, "Bader_charges_and_volumes_in_HSE06": "Ge +0.94 e and 18.4 Å³", "elastic_dipole_eV": {"HSE06": [7.8, 1.7, 1.9, -0.5, 0.4, 0.5], "DD-r²SCAN": [8.9, 1.3, 4.0, -0.5, 0.2, 0.6], "r²SCAN": [8.2, 1.0, 3.5, -0.5, 0.4, 0.5]}, "relaxation_volume_Å3": {"HSE06": 3.3, "DD-r²SCAN": 5.2, "r²SCAN": 4.9}, "relaxation_volume_with_the_Fermi_level_at_the_conduction_band_Å3": {"HSE06": 3.9, "DD-r²SCAN": 4.9, "r²SCAN": 4.8}, "slopes_of_the_formation_energy": {"meV_per_%_of_biaxial_strain": {"(0 0 1)": {"HSE06": -75, "DD-r²SCAN": -61, "r²SCAN": -56}}, "meV_per_%_of_strain_under_uniaxial_stress": {"[1 0 0]": {"HSE06": -67, "DD-r²SCAN": -81, "r²SCAN": -74}}}}], "levels": [{"transition": "(+2/0)", "notes": ["These charges' lowest forms are different centres, on unlike sites, along unlike axes or with their parts exchanged. So this level and its shifts hold only if the defect can move from one to the other."], "above_the_valence_band_eV": {"HSE06": 3.13, "DD-r²SCAN": 3.55, "r²SCAN": 2.33}, "growth_of_its_distance_from_the_valence_band_meV_per_GPa": {"HSE06": 16, "DD-r²SCAN": 20, "r²SCAN": 20}, "growth_of_its_distance_from_the_conduction_band_meV_per_GPa": {"HSE06": -20, "DD-r²SCAN": -18, "r²SCAN": -19}}, {"transition": "(0/-1)", "above_the_valence_band_eV": {"HSE06": 4.18, "DD-r²SCAN": 4.52, "r²SCAN": 3.35}, "growth_of_its_distance_from_the_valence_band_meV_per_GPa": {"HSE06": 3, "DD-r²SCAN": 14, "r²SCAN": 12}, "growth_of_its_distance_from_the_conduction_band_meV_per_GPa": {"HSE06": -6, "DD-r²SCAN": -12, "r²SCAN": -11}}], "agreement_of_the_methods": "Each of the defect's volumes and slopes has 3 methods. Of the 15 that aren't close to zero, they agree on every sign, and their range is a median 21% of the largest size. They agree on the order of the charges' volumes.", "series_in_HSE06": {"hydrostatic_pressure": {"volume_change_%": [-1.5, 0.0, 1.5], "pressure_GPa": [2.91, 0.0, -3.05], "band_gap_eV": [5.294, 5.296, 5.311], "charge_+2": {"change_in_formation_energy_meV": [-58, 0, 14], "the_same_at_the_conduction_band_meV": [-63, 0, 44], "mean_distance_from_Ge_to_its_4_nearest_O_Å": [1.82, 1.815, 1.807], "mean_distance_from_an_empty_site_of_O_to_its_neighbours_Å": [2.225, 2.231, 2.237]}, "charge_0": {"change_in_formation_energy_meV": [50, 0, -62], "mean_distance_from_Ge_to_its_3_nearest_O_Å": [1.956, 1.955, 1.955], "mean_distance_from_an_empty_site_of_O_to_its_neighbours_Å": [2.132, 2.153, 2.176]}, "charge_-1": {"change_in_formation_energy_meV": [71, 0, -60], "mean_distance_from_Ge_to_its_2_nearest_O_Å": [1.906, 1.905, 1.906], "mean_distance_from_an_empty_site_of_O_to_its_neighbours_Å": [1.933, 1.951, 1.972]}, "(+2/0)_between_different_centres_above_the_valence_band_eV": [3.186, 3.132, 3.094], "(0/-1)_above_the_valence_band_eV": [4.202, 4.182, 4.184]}, "biaxial_strain_on_(0 0 1)": {"strain_%": [-2.0, -1.0, 0.0, 1.0, 2.0], "stress_GPa": [-8.19, -4.09, 0.0, 3.97, 7.74], "volume_change_per_unit_strain": 1.05, "band_gap_eV": [5.553, 5.396, 5.296, 5.226, 5.17], "rise_of_the_valence_top_beyond_its_mean_slope_meV": [-42, -12, 0, -10, -36], "charge_+2": {"change_in_formation_energy_meV": [-538, -222, 0, 117, 106], "the_same_at_the_conduction_band_meV": [-24, -22, 0, -24, -146], "mean_distance_from_Ge_to_its_4_nearest_O_Å": [1.797, 1.805, 1.815, 1.825, 1.835], "mean_distance_from_an_empty_site_of_O_to_its_neighbours_Å": [2.203, 2.216, 2.231, 2.246, 2.265]}, "charge_0": {"change_in_formation_energy_meV": [-44, 8, 0, -58, -155], "mean_distance_from_Ge_to_its_3_nearest_O_Å": [1.938, 1.946, 1.955, 1.964, 1.97], "mean_distance_from_an_empty_site_of_O_to_its_neighbours_Å": [2.081, 2.117, 2.153, 2.185, 2.212]}, "charge_-1": {"change_in_formation_energy_meV": [121, 67, 0, -85, -192], "mean_distance_from_Ge_to_its_2_nearest_O_Å": [1.906, 1.906, 1.905, 1.904, 1.904], "mean_distance_from_an_empty_site_of_O_to_its_neighbours_Å": [1.914, 1.93, 1.951, 1.974, 1.997]}, "(+2/0)_between_different_centres_above_the_valence_band_eV": [3.379, 3.247, 3.132, 3.045, 3.001], "(0/-1)_above_the_valence_band_eV": [4.347, 4.241, 4.182, 4.154, 4.145]}, "uniaxial_stress_along_[1 0 0]": {"strain_%": [-1.0, 0.0, 1.0], "stress_GPa": [-2.3, 0.0, 2.43], "volume_change_per_unit_strain": 0.47, "band_gap_eV": [5.296, 5.296, 5.285], "charge_+2": {"change_in_formation_energy_meV": [-79, 0, 70], "the_same_at_the_conduction_band_meV": [-79, 0, 48], "mean_distance_from_Ge_to_its_4_nearest_O_Å": [1.817, 1.815, 1.812], "mean_distance_from_an_empty_site_of_O_to_its_neighbours_Å": [2.231, 2.231, 2.231]}, "charge_0": {"change_in_formation_energy_meV": [-13, 0, 7], "mean_distance_from_Ge_to_its_3_nearest_O_Å": [1.954, 1.955, 1.957], "mean_distance_from_an_empty_site_of_O_to_its_neighbours_Å": [2.149, 2.153, 2.159]}, "charge_-1": {"change_in_formation_energy_meV": [64, 0, -68], "mean_distance_from_Ge_to_its_2_nearest_O_Å": [1.91, 1.905, 1.901], "mean_distance_from_an_empty_site_of_O_to_its_neighbours_Å": [1.951, 1.951, 1.952]}, "(+2/0)_between_different_centres_above_the_valence_band_eV": [3.165, 3.132, 3.101], "(0/-1)_above_the_valence_band_eV": [4.259, 4.182, 4.106]}}, "run_times": ["HSE06 relaxation and search for lower states of the perfect supercell, in the DFT code (144 atoms): 37 s on one H200.", "HSE06 relaxation and search for lower states, in the DFT code, 3 runs (143 atoms): 32 to 34 s each on one H100.", "HSE06 relaxations and searches for lower states under strain of the perfect supercell, in the DFT code, 2 runs (144 atoms): 54 to 107 s each on one H100.", "HSE06 relaxations and searches for lower states under strain of the perfect supercell, in the DFT code (144 atoms): 51 s on one H200.", "HSE06 relaxations and searches for lower states under strain, in the DFT code, 3 runs (143 atoms): 189 to 241 s each on one H100.", "DD-r²SCAN relaxation and search for lower states of the perfect supercell, in the DFT code (144 atoms): 49 s on one H200.", "DD-r²SCAN relaxation and search for lower states, in the DFT code, 3 runs (143 atoms): 44 to 64 s each on one H100.", "r²SCAN relaxation and search for lower states of the perfect supercell, in the DFT code (144 atoms): 147 s on 8 vCPUs (AMD EPYC).", "r²SCAN relaxation and search for lower states, in the DFT code, 3 runs (143 atoms): 391 to 637 s each on 8 vCPUs (AMD EPYC, Intel Xeon)."]}